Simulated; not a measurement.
{"material": "Fm-3m TiN(100) on C2/m Y₂Si₂O₇(010)", "family": "metals on semiconductors and insulators", "design": {"substrate": "Y2Si2O7", "film": "TiN", "fit": 1}, "method": "One abrupt interface between two stoichiometric slabs in vacuum, at 0 K, with the film strained to the substrate. Indices are on the axes of each space group's standard setting. Each crystal was relaxed beforehand in r²SCAN+rVV10 in VASP. The learned potential PET-MAD ranked its faces and endings, and with D3 chose the arrangement, and but for magnetic metals and some other magnets set the film's thinning and inner displacements and each slab's far face, which DFT holds as they are. r²SCAN+rVV10 in our DFT code (PAW, 480 eV, dipole correction) relaxed up to 6 Å on each side of the interface, and the same atoms of each slab alone, for up to three pairs of endings. The values are those of the pair with the highest work of separation less the cost of its two cuts, which is the potential's less what the bare slabs gain in DFT. Band edges are those of the unstrained bulk crystals in HSE06, plus any spin–orbit shift from r²SCAN in VASP, lined up by the atoms' potentials in each slab's middle, and followed to the interface along any field there.", "check_against_measurements": {"summary": "The barriers were compared with published measurements on 249 pairs, whatever face was measured and with a pair's two barriers related by its measured gap, and were 0.45 eV off for electrons and 0.53 for holes (root mean square), with the largest misses on wide gaps. Their differences between two substrates under one metal beat predicting none, though for electrons only narrowly without the gaps of over 5 eV, but those between two metals on one substrate didn't: they were 0.44 eV off against 0.38, though 70% of those measured at 0.2 eV or more had the right sign. The works were compared with those of 62 pairs, mostly from liquid drops on ceramics or glass and then raised by 28% (the median by which the solid metals' calculated surface energies exceed their liquids' measured surface tensions), and were 0.76 J/m² too high on average, most of all on nitrides, SiC and diamond, and their differences were worse than predicting none (1.04 against 0.54 J/m²). The dipole is unchecked. Where two metals' barriers were calculated to differ by 0.65 eV or more, the measured difference was typically a third of that, so a ranking of metals is the calculation's, and may not hold in real contacts. The 25 electron barriers that were calculated at 0.6 eV or less, with 1.5 eV or more for holes, were 0.5 eV too low on average. About a fifth of the library was added after this comparison: most of its magnets, ordered alloys and semimetals, every crystal of over 24 atoms, and those with Pr, Nd or a noble gas. Eleven electron barriers with those metals, seven of them Cr's, were then 0.77 eV off, or 0.43 without Cr on BN, which was 2.2 eV too low. Three more were stopped unfinished.", "properties": {"electron barrier": {"bar": "missed, with an error in a change of substrate of 0.63 eV, against a bar of 0.40 and 1.31 for predicting no change", "least_change_taken_as_resolved": "0.65 eV"}, "hole barrier": {"bar": "missed, with an error in a change of substrate of 0.80 eV, against a bar of 0.40 and 1.71 for predicting no change", "least_change_taken_as_resolved": "0.8 eV"}}, "failed": {"a barrier's change between two metals on one substrate": "an error of 0.44 eV, against a bar of 0.40 and 0.38 for predicting no change", "work of separation": "an error in a change of 1.04 J/m², against a bar of 0.45 and 0.54 for predicting no change"}}, "known_limit": "Against measurements of liquid metals on crystals with a gap, this method's works of separation did worse than predicting no change. They are those of ideal, clean faces, and can be many times the measured ones, above all on diamond, SiC and nitrides.", "warnings": ["Nothing tests how far the two crystals would react in time, or whether this interface could be grown. Other faces, endings or oxygen contents can give very different values."], "substrate": {"formula": "Y2Si2O7", "space_group": "C2/m", "lattice_lengths_A": [6.876, 8.965, 4.718], "face": "(010)", "cells_in_the_ending": 1, "outer_planes_before_relaxing": "Y, O₂ at 0.4 Å, Si₂O₃ at 1.7 Å", "on_the_relaxed_bare_face": "each element's outermost atom lies at a depth of 0.0 Å for Y, 0.1 Å for O and 1.4 Å for Si", "hse06_gap_eV": 6.62, "r2scan_rvv10_gap_without_spin_orbit_coupling_eV": 5.37, "spin_orbit_coupling_included": true, "bare_ionisation_energy_eV": 6.27, "bare_electron_affinity_eV": -0.34}, "film": {"formula": "TiN", "space_group": "Fm-3m", "lattice_lengths_A": [4.233, 4.233, 4.233], "face": "(100)", "cells_in_the_ending": 1, "outer_planes_before_relaxing": "TiN, TiN at 2.1 Å", "on_the_relaxed_bare_face": "each element's outermost atom lies at a depth of 0.0 Å for N and 0.2 Å for Ti", "note": "The lattice lengths are the unstrained crystal's, and the bare levels the strained film's.", "bare_work_function_eV": 2.88}, "fit": "7 cells of TiN(100) on 2 of Y₂Si₂O₇(010), with [01-3] along [100], in 63.5 Å² and 194 atoms; the film is strained by +4.3% and −2.9% in the plane and +0.1% along its normal", "values": {"electron_barrier_eV": 2.46, "hole_barrier_eV": 4.16, "work_of_separation_J_per_m2": 0.99, "shortest_distance_across_A": 2.26, "interface_dipole_eV": 0.76}, "standard_errors": {}, "definitions": {"electron_barrier_eV": "The substrate's conduction edge less the Fermi level.", "hole_barrier_eV": "The Fermi level less the substrate's valence edge.", "work_of_separation_J_per_m2": "The energy to part the interface into two relaxed slabs, with the film still strained.", "shortest_distance_across_A": "The shortest distance between an atom of the substrate and one of the film.", "interface_dipole_eV": "How far joining raises the film's levels against the substrate's, from where a common vacuum level puts them."}, "search": ["the learned potential PET-MAD, with D3's dispersion, relaxed 32 placings, and has a work of separation of 1.13 J/m² for this one", "Y₂Si₂O₇ ends, before relaxing and in one cell of its face, in Y, O₂ at 0.4 Å, Si₂O₃ at 1.7 Å", "TiN ends, before relaxing and in one cell of its face, in TiN, TiN at 2.1 Å"], "other_endings": [], "bonding": "shortest distance across 2.26 Å (Ti–O, the film's atom first); contacts within 1.17 times their covalent radii and 0.7 Å of both atoms' shortest: Ti–O 3.1 per nm² at 2.26 Å, N–Y 3.1 per nm² at 2.34 Å, Ti–Y 3.1 per nm² at 3.03 Å", "structure": {"cell_A": [[-1.398, 6.732, 0.0], [-9.435, 0.0, 0.0], [0.0, 0.0, 48.0]], "symbols": "Y O O Si Si O O O O O Y Y O O Si Si O O O O O Y Y O O Si Si O O O O O Y Y O O Si Si O O O O O Y Y O O Si Si O O O O O Y Y O O Si Si O O O O O Y Y O O Si Si O O O O O Y Y O O Si Si O O O O O Y Y O O Si Si O O O O O Y Y O O Si Si O O O O O Y Ti N Ti N Ti N Ti N Ti N Ti N Ti N Ti N Ti N Ti N Ti N Ti N Ti N Ti N Ti N Ti N Ti N Ti N Ti N Ti N Ti N Ti N Ti N Ti N Ti N Ti N Ti N Ti N Ti N Ti N Ti N Ti N Ti N Ti N Ti N Ti N Ti N Ti N Ti N Ti N Ti N Ti N", "substrate_atoms": 110, "positions_from_the_learned_potential_A": [[-5.42, 3.37, 7.07], [-3.86, 1.82, 7.12], [-2.26, 4.91, 7.12], [-3.04, 5.27, 8.49], [-3.08, 1.46, 8.49], [-3.76, 6.73, 8.49], [-4.3, 4.23, 8.65], [-1.82, 2.5, 8.65], [-2.1, 5.16, 9.84], [-4.01, 1.57, 9.84], [-5.42, 3.37, 10.37], [-4.72, 0.0, 11.28], [-4.7, 4.97, 11.73], [-1.42, 1.76, 11.73], [-2.34, 1.9, 13.06], [-3.77, 4.84, 13.06], [-3.06, 3.37, 13.06], [-3.54, 0.81, 13.06], [-2.57, 5.93, 13.06], [-1.42, 1.78, 14.4], [-4.7, 4.96, 14.4], [-4.72, 0.0, 14.8], [-5.42, 3.37, 15.8], [-4.0, 1.59, 16.2], [-2.12, 5.14, 16.2], [-3.04, 5.26, 17.54], [-3.07, 1.47, 17.54], [-2.36, 0.0, 17.54], [-4.24, 4.17, 17.54], [-1.87, 2.56, 17.54], [-2.12, 5.14, 18.88], [-4.0, 1.59, 18.88], [-5.42, 3.37, 19.28], [-4.72, 0.0, 20.28], [-4.7, 4.96, 20.68], [-1.42, 1.78, 20.68], [-2.34, 1.9, 22.02], [-3.77, 4.84, 22.02], [-3.06, 3.37, 22.02], [-3.54, 0.81, 22.02], [-2.57, 5.93, 22.02], [-1.39, 1.82, 23.35], [-4.73, 4.91, 23.35], [-6.13, 6.68, 23.78], [-5.61, 3.31, 24.72], [-4.25, 1.46, 25.39], [-1.87, 5.27, 25.38], [-3.04, 5.29, 26.49], [-3.07, 1.44, 26.49], [-3.76, 6.73, 26.5], [-4.2, 4.22, 26.1], [-1.91, 2.5, 26.1], [-2.66, 4.81, 28.03], [-3.45, 1.92, 28.03], [-5.09, 3.59, 27.94], [-0.7, 3.37, 7.07], [-8.57, 1.82, 7.12], [-6.98, 4.91, 7.12], [-7.76, 5.27, 8.49], [-7.8, 1.46, 8.49], [-8.48, 6.73, 8.49], [-9.02, 4.23, 8.65], [-6.54, 2.5, 8.65], [-6.82, 5.16, 9.84], [-8.73, 1.57, 9.84], [-0.7, 3.37, 10.37], [-9.44, 0.0, 11.28], [-9.42, 4.97, 11.73], [-6.13, 1.76, 11.73], [-7.06, 1.9, 13.06], [-8.49, 4.84, 13.06], [-7.78, 3.37, 13.06], [-8.26, 0.81, 13.06], [-7.29, 5.93, 13.06], [-6.14, 1.78, 14.4], [-9.41, 4.96, 14.4], [-0.0, 0.0, 14.8], [-0.7, 3.37, 15.8], [-8.72, 1.59, 16.2], [-6.84, 5.14, 16.2], [-7.76, 5.26, 17.54], [-7.79, 1.47, 17.54], [-7.08, 0.0, 17.54], [-8.96, 4.17, 17.54], [-6.59, 2.56, 17.54], [-6.84, 5.14, 18.88], [-8.72, 1.59, 18.88], [-0.7, 3.37, 19.28], [-0.0, 0.0, 20.28], [-9.41, 4.96, 20.68], [-6.14, 1.78, 20.68], [-7.06, 1.9, 22.02], [-8.49, 4.84, 22.02], [-7.78, 3.37, 22.02], [-8.26, 0.81, 22.02], [-7.29, 5.93, 22.02], [-6.13, 1.72, 23.34], [-9.42, 5.01, 23.34], [-9.42, 0.06, 23.78], [-9.94, 3.42, 24.72], [-8.57, 1.66, 25.17], [-6.99, 5.07, 25.16], [-7.71, 5.29, 26.64], [-7.84, 1.44, 26.64], [-8.47, 6.73, 26.61], [-8.95, 4.2, 26.74], [-6.6, 2.53, 26.74], [-6.56, 5.24, 27.79], [-8.99, 1.49, 27.79], [-1.02, 3.14, 27.94], [-8.14, 1.92, 40.75], [-8.46, 6.73, 40.93], [-8.46, 6.73, 38.75], [-8.14, 1.92, 38.77], [-8.14, 1.92, 36.67], [-8.46, 6.73, 36.65], [-8.46, 6.73, 34.54], [-8.14, 1.91, 34.6], [-8.16, 1.9, 32.52], [-8.46, 6.72, 32.46], [-8.46, 6.72, 30.48], [-8.11, 1.93, 30.42], [-1.6, 2.88, 40.75], [-0.52, 0.96, 40.93], [-0.52, 0.95, 38.75], [-1.6, 2.88, 38.77], [-1.6, 2.88, 36.67], [-0.52, 0.95, 36.65], [-0.53, 0.95, 34.52], [-1.61, 2.88, 34.55], [-1.63, 2.87, 32.39], [-0.54, 0.96, 32.41], [-0.42, 0.92, 30.39], [-1.53, 2.87, 30.22], [-10.28, 5.76, 40.75], [-9.21, 3.84, 40.93], [-9.21, 3.84, 38.75], [-10.28, 5.76, 38.77], [-10.28, 5.77, 36.67], [-9.21, 3.84, 36.65], [-9.22, 3.84, 34.56], [-10.29, 5.76, 34.57], [-10.34, 5.78, 32.44], [-9.22, 3.85, 32.51], [-9.15, 3.87, 30.59], [-10.26, 5.76, 30.29], [-4.49, 3.84, 40.75], [-3.42, 1.92, 40.93], [-3.42, 1.92, 38.75], [-4.49, 3.84, 38.77], [-4.49, 3.84, 36.67], [-3.42, 1.92, 36.65], [-3.42, 1.92, 34.51], [-4.49, 3.84, 34.55], [-4.47, 3.86, 32.39], [-3.42, 1.92, 32.36], [-3.38, 1.81, 30.24], [-4.57, 3.86, 30.22], [-3.74, 6.72, 40.75], [-2.67, 4.8, 40.93], [-2.67, 4.8, 38.75], [-3.74, 6.72, 38.77], [-3.74, 6.73, 36.67], [-2.67, 4.8, 36.65], [-2.68, 4.8, 34.51], [-3.74, 6.72, 34.54], [-3.75, 6.73, 32.38], [-2.68, 4.8, 32.36], [-2.72, 4.92, 30.24], [-3.75, 6.73, 30.22], [-7.39, 4.8, 40.75], [-6.31, 2.88, 40.93], [-6.32, 2.88, 38.75], [-7.39, 4.8, 38.77], [-7.39, 4.8, 36.67], [-6.31, 2.88, 36.65], [-6.31, 2.88, 34.56], [-7.39, 4.8, 34.6], [-7.37, 4.82, 32.52], [-6.31, 2.87, 32.51], [-6.37, 2.84, 30.59], [-7.42, 4.79, 30.42], [-5.24, 0.95, 40.75], [-5.57, 5.76, 40.93], [-5.57, 5.76, 38.75], [-5.24, 0.95, 38.77], [-5.24, 0.96, 36.67], [-5.57, 5.76, 36.65], [-5.56, 5.77, 34.52], [-5.24, 0.96, 34.57], [-5.2, 0.94, 32.44], [-5.56, 5.76, 32.42], [-5.67, 5.8, 30.4], [-5.27, 0.97, 30.29]], "relaxed_positions_A": [[-5.42, 3.37, 7.07], [-3.86, 1.82, 7.12], [-2.26, 4.91, 7.12], [-3.04, 5.27, 8.49], [-3.08, 1.46, 8.49], [-3.76, 6.73, 8.49], [-4.3, 4.23, 8.65], [-1.82, 2.5, 8.65], [-2.1, 5.16, 9.84], [-4.01, 1.57, 9.84], [-5.42, 3.37, 10.37], [-4.72, 0.0, 11.28], [-4.7, 4.97, 11.73], [-1.42, 1.76, 11.73], [-2.34, 1.9, 13.06], [-3.77, 4.84, 13.06], [-3.06, 3.37, 13.06], [-3.54, 0.81, 13.06], [-2.57, 5.93, 13.06], [-1.42, 1.78, 14.4], [-4.7, 4.96, 14.4], [-4.72, 0.0, 14.8], [-5.42, 3.37, 15.8], [-4.0, 1.59, 16.2], [-2.12, 5.14, 16.2], [-3.04, 5.26, 17.54], [-3.07, 1.47, 17.54], [-2.36, 0.0, 17.54], [-4.24, 4.17, 17.54], [-1.87, 2.56, 17.54], [-2.12, 5.14, 18.88], [-4.0, 1.59, 18.88], [-5.42, 3.37, 19.28], [-4.72, 0.0, 20.28], [-4.7, 4.96, 20.68], [-1.42, 1.78, 20.68], [-2.34, 1.9, 22.02], [-3.77, 4.84, 22.02], [-3.06, 3.37, 22.02], [-3.54, 0.81, 22.02], [-2.57, 5.93, 22.02], [-1.38, 1.82, 23.34], [-4.74, 4.91, 23.35], [-6.13, 6.67, 23.79], [-5.65, 3.31, 24.74], [-4.27, 1.47, 25.37], [-1.85, 5.26, 25.37], [-3.04, 5.28, 26.46], [-3.07, 1.44, 26.46], [-3.75, 6.73, 26.42], [-4.2, 4.22, 26.06], [-1.91, 2.51, 26.06], [-2.7, 4.81, 28.0], [-3.41, 1.92, 28.0], [-5.05, 3.6, 27.95], [-0.7, 3.37, 7.07], [-8.57, 1.82, 7.12], [-6.98, 4.91, 7.12], [-7.76, 5.27, 8.49], [-7.8, 1.46, 8.49], [-8.48, 6.73, 8.49], [-9.02, 4.23, 8.65], [-6.54, 2.5, 8.65], [-6.82, 5.16, 9.84], [-8.73, 1.57, 9.84], [-0.7, 3.37, 10.37], [-9.44, 0.0, 11.28], [-9.42, 4.97, 11.73], [-6.13, 1.76, 11.73], [-7.06, 1.9, 13.06], [-8.49, 4.84, 13.06], [-7.78, 3.37, 13.06], [-8.26, 0.81, 13.06], [-7.29, 5.93, 13.06], [-6.14, 1.78, 14.4], [-9.41, 4.96, 14.4], [0.0, 0.0, 14.8], [-0.7, 3.37, 15.8], [-8.72, 1.59, 16.2], [-6.84, 5.14, 16.2], [-7.76, 5.26, 17.54], [-7.79, 1.47, 17.54], [-7.08, 0.0, 17.54], [-8.96, 4.17, 17.54], [-6.59, 2.56, 17.54], [-6.84, 5.14, 18.88], [-8.72, 1.59, 18.88], [-0.7, 3.37, 19.28], [0.0, 0.0, 20.28], [-9.41, 4.96, 20.68], [-6.14, 1.78, 20.68], [-7.06, 1.9, 22.02], [-8.49, 4.84, 22.02], [-7.78, 3.37, 22.02], [-8.26, 0.81, 22.02], [-7.29, 5.93, 22.02], [-6.12, 1.72, 23.33], [-9.43, 5.01, 23.33], [-9.42, 0.06, 23.79], [-9.9, 3.42, 24.74], [-8.52, 1.66, 25.16], [-7.03, 5.06, 25.16], [-7.71, 5.29, 26.67], [-7.83, 1.44, 26.67], [-8.47, 6.73, 26.67], [-8.95, 4.2, 26.77], [-6.6, 2.53, 26.77], [-6.54, 5.22, 27.79], [-9.01, 1.5, 27.79], [-1.06, 3.12, 27.95], [-8.14, 1.92, 40.73], [-8.47, 6.73, 40.91], [-8.47, 6.73, 38.74], [-8.14, 1.92, 38.76], [-8.14, 1.92, 36.66], [-8.47, 6.73, 36.63], [-8.47, 6.73, 34.53], [-8.14, 1.92, 34.59], [-8.17, 1.93, 32.51], [-8.47, 6.73, 32.44], [-8.47, 6.73, 30.47], [-8.11, 1.93, 30.4], [-1.6, 2.88, 40.73], [-0.53, 0.96, 40.91], [-0.53, 0.95, 38.74], [-1.6, 2.88, 38.76], [-1.6, 2.88, 36.66], [-0.53, 0.96, 36.63], [-0.52, 0.94, 34.5], [-1.61, 2.88, 34.54], [-1.62, 2.86, 32.39], [-0.53, 0.95, 32.4], [-0.4, 0.91, 30.38], [-1.53, 2.86, 30.22], [-10.29, 5.76, 40.73], [-9.21, 3.84, 40.91], [-9.22, 3.84, 38.74], [-10.29, 5.76, 38.76], [-10.29, 5.77, 36.66], [-9.21, 3.84, 36.63], [-9.23, 3.86, 34.52], [-10.3, 5.77, 34.56], [-10.33, 5.76, 32.45], [-9.23, 3.85, 32.48], [-9.16, 3.89, 30.56], [-10.26, 5.75, 30.28], [-4.5, 3.84, 40.73], [-3.42, 1.92, 40.91], [-3.43, 1.92, 38.74], [-4.5, 3.84, 38.76], [-4.5, 3.84, 36.66], [-3.42, 1.92, 36.63], [-3.41, 1.92, 34.49], [-4.49, 3.84, 34.54], [-4.48, 3.86, 32.39], [-3.41, 1.91, 32.35], [-3.34, 1.76, 30.26], [-4.57, 3.87, 30.22], [-3.75, 6.72, 40.73], [-2.67, 4.8, 40.91], [-2.68, 4.8, 38.74], [-3.75, 6.73, 38.76], [-3.75, 6.73, 36.66], [-2.67, 4.8, 36.63], [-2.69, 4.8, 34.49], [-3.75, 6.73, 34.54], [-3.75, 6.73, 32.4], [-2.69, 4.81, 32.35], [-2.76, 4.96, 30.26], [-3.75, 6.73, 30.22], [-7.39, 4.8, 40.73], [-6.32, 2.88, 40.91], [-6.32, 2.88, 38.74], [-7.39, 4.8, 38.76], [-7.39, 4.81, 36.66], [-6.32, 2.88, 36.63], [-6.3, 2.86, 34.52], [-7.39, 4.8, 34.59], [-7.37, 4.79, 32.51], [-6.31, 2.87, 32.48], [-6.37, 2.83, 30.56], [-7.42, 4.79, 30.41], [-5.25, 0.95, 40.73], [-5.57, 5.77, 40.91], [-5.57, 5.76, 38.74], [-5.25, 0.95, 38.76], [-5.25, 0.96, 36.66], [-5.57, 5.76, 36.63], [-5.58, 5.78, 34.5], [-5.24, 0.95, 34.56], [-5.2, 0.97, 32.45], [-5.57, 5.77, 32.4], [-5.7, 5.81, 30.38], [-5.27, 0.98, 30.28]], "largest_force_eV_per_A": 0.056}, "run_times": ["structure search with the learned potential PET-MAD and D3 (194 atoms): 477 s on 16 vCPUs (AMD EPYC).", "r²SCAN+rVV10 potentials and edges of a bulk crystal in our DFT code (11 atoms): 6 s on 16 vCPUs (AMD EPYC).", "HSE06 band edges of a bulk crystal in our DFT code (11 atoms): 8 s on 16 vCPUs (AMD EPYC).", "r²SCAN+rVV10 relaxation of a slab in our DFT code, 3 runs (84 to 194 atoms): 75 to 612 s each on 16 vCPUs (AMD EPYC).", "r²SCAN+rVV10 single point of a slab in our DFT code (194 atoms): 357 s on 60 vCPUs (Intel Xeon).", "r²SCAN+rVV10 single point of a slab in our DFT code, 2 runs (84 to 110 atoms): 93 to 136 s each on 16 vCPUs (AMD EPYC)."]}